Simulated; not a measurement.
{"reaction": "RhCl2I + HI → RhClI2 + HCl", "what": "Protolysis in the gas: the I of HI takes the place of Cl on Rh, and that leaves with its H.", "about": "One reaction of two uncharged molecules in the gas. The first is a precursor for atomic layer or chemical vapour deposition, a fragment of one or the product of its earlier exchanges, and the other a co-reactant, etchant, by-product or radical that it may meet. Such reactions run where doses overlap, and are only analogues of those on a surface. The reaction was listed by rule, so the same pair may react faster in another way, and its molecules may never have been made. Each is taken as a monomer, though some, such as BH3 and many of Al's, dimerise. Formulas show which atoms are joined, and no multiple bonds.", "method": {"program": "PySCF 2.15.1, in Gaussian basis sets with density fitting. Elements beyond Kr have scalar-relativistic core potentials, and lighter ones no relativity.", "search": "The learned potential OrbMol-v2 searched each molecule's shapes, conformers and spins. It sought the path from random guesses with the bonds half made, and by drawing the free molecules together, and followed each saddle down on both sides. Isomers of one complex are taken to interconvert freely.", "structures": "The lowest few forms of each molecule and the lowest path's saddles were relaxed in ωB97X-D3(BJ), in def2-TZVP with def2-SVP on C and H. So were that path's intermediates, and the reactants' complex and the deepest one where the potential binds them by over 34 kJ/mol, in one whole spin. That functional also gave the harmonic vibrations (by finite differences), the dipoles, the Mayer bond orders and the Hirshfeld charges, whose free atoms are spherical, spin-restricted Hartree–Fock ones.", "energies": "Single points on those structures in def2-TZVPD, with no counterpoise correction. ωB97M-V is the main method, and each molecule has the spin that is lowest in it. Open shells are unrestricted, and so is a singlet saddle, pair's complex or molecule with a partly filled d shell, where ωB97X-D3(BJ) finds that lower. Those states were tested for stability only in that functional, from which the others start. The d⁰ molecules of Cr, Ru and Os were tested too, unless a doubt says otherwise, but are taken as open shells only where all four functionals prefer that by 8 kJ/mol or more, since exact exchange favours it. Other singlet molecules are restricted and untested. r²SCAN has no exact exchange, and usually puts barriers too low. Spin–orbit coupling is left out, but for the levels of free O, OH and halogen atoms, which are from separate first-order PBE0 runs in our DFT code.", "thermal_terms": "Ideal gases at 1 bar, of rigid rotors with unscaled harmonic vibrations, each in one conformer. The entropy of modes under about 100 cm⁻¹ is damped by Grimme's formula. All the methods share these terms.", "rates": "Transition-state theory from the free reactants over each saddle, with Eckart's tunnelling. That is in series with their meeting, as hard spheres 5 Å across, and with the products' parting, by detailed balance with such a meeting (or for a single product, with its falling apart at kT/h). They're forward rates, in the limit of high pressure, with any complex in a steady state. An error of 10 kJ/mol changes one eightfold at 300 °C. The shared entropies' error can be tenfold too, and isn't in the spread."}, "known_errors": ["Against measurements on small molecules, ωB97M-V missed three of our five marks. Its reaction enthalpies are off by 7 kJ/mol on average (8%) in 27 cases with no transition metal, which passed, and by 20 (24%) in 14 with one, which missed. Its 16 rates of abstraction are off threefold on average, which passed. Its 12 other rates are off twentyfold, and their changes between like cases by 106%, which missed. The worst are its only two of transition metals: Ti(NMe2)4 with NH3 is ten million times too slow, for no known reason, and Fe(CO)4 with H2, which changes spin, 20,000 times too fast. Its 20 activation energies are off by 7 kJ/mol (42%), which missed. In that order CCSD(T), which lacks that Ti case, is off by 6%, 16%, elevenfold, eightfold and 21%. Four more cases have no calculated rate. Nearly all the rates are of silanes and germanes, and none is of Mo, W, Ru, Rh or Ir, nor of an exchange between centres, a silylation, an addition to an oxo or a transfer of O.", "In 47 random cases with a rate, most of them small, a separate search from other random starts gave one over ten times higher in 1 (2%), by 300,000 times, and over ten times lower in 2.", "DFT refines only the potential's lowest saddle for a stage, unless that fails. "], "molecules": {"RhCl2I": {"spin": "triplet", "other_spins_over_it_kJ_mol": {"singlet": {"ωB97M-V": 0.0, "PW6B95-D3(BJ)": 11.7, "PBE0-D3(BJ)": 18.6, "r²SCAN-D4": 29.1}}, "reacting_bonds": ["Rh–Cl 2.18 Å, order 1.05"], "charges_e": ["Rh +0.39"], "dipole_D": 0.24, "symmetry_number": 2}, "HI": {"spin": "singlet", "reacting_bonds": ["H–I 1.61 Å, order 0.99"], "dipole_D": 0.51, "symmetry_number": 1}, "RhClI2": {"spin": "singlet", "other_spins_over_it_kJ_mol": {"triplet": {"ωB97M-V": 18.2, "PW6B95-D3(BJ)": 6.0, "PBE0-D3(BJ)": -0.8, "r²SCAN-D4": -13.6}}, "reacting_bonds": ["Rh–I 2.45 Å, order 1.21"], "charges_e": ["Rh +0.32"], "dipole_D": 2.08, "symmetry_number": 1}, "HCl": {"spin": "singlet", "reacting_bonds": ["H–Cl 1.28 Å, order 0.99"], "dipole_D": 1.26, "symmetry_number": 1}}, "reaction_enthalpy_at_298_K_kJ_mol": {"ωB97M-V": -48.5, "PW6B95-D3(BJ)": -43.1, "PBE0-D3(BJ)": -35.4, "r²SCAN-D4": -18.6, "range": "29.9 kJ/mol, 82% of their mean size", "signs": "agree"}, "of_which_zero_point_kJ_mol": 2.9, "reaction_entropy_at_298_K_J_mol_K": -11.4, "ωB97M-V_reaction_free_energy_at_1_bar_kJ_mol": {"100 °C": -44.1, "200 °C": -42.7, "300 °C": -41.3, "400 °C": -39.9}, "paths": [{"whole_spin": "singlet", "tries": 192, "path": "The lowest that one search found. A lower one may exist.", "another_search": "Those tries were in two searches, and the other's path is 0.8 powers of ten slower at 300 °C in ωB97M-V.", "stages": [{"no_barrier": "On the potential the free reactants can fall together into the products' complex with no barrier. ωB97X-D3(BJ) single points at 21 places on that approach, from +5 to -67 kJ/mol over those molecules in their lowest spins, show none over 4 kJ/mol, though one between two of them wouldn't show, and that functional and basis tend to bind more than ωB97M-V does."}]}, {"whole_spin": "triplet", "tries": 64, "path": "The lowest found. A lower one may exist.", "stages": [{"no_barrier": "On the potential the free reactants can fall together into the products' complex with no barrier. ωB97X-D3(BJ) single points at 20 places on that approach, from +3 to -80 kJ/mol over those molecules in their lowest spins, show none over 4 kJ/mol, though one between two of them wouldn't show, and that functional and basis tend to bind more than ωB97M-V does."}], "lowest_complexes_found": [{"what": "the products' complex", "enthalpy_over_the_free_reactants_at_298_K_kJ_mol": {"ωB97M-V": -80.1, "PW6B95-D3(BJ)": -78.4, "PBE0-D3(BJ)": -79.8, "r²SCAN-D4": -73.2, "range": "6.9 kJ/mol, 9% of their mean size", "signs": "agree"}, "entropy_at_298_K_J_mol_K": -133.5, "parting": ["Rh–Cl 2.47 Å, order 0.41", "H–I 4.55 Å, order 0.00"], "forming": ["Rh–I 2.51 Å, order 1.13", "H–Cl 1.30 Å, order 0.90"], "charge_on_the_first_reactants_atoms_e": 0.01, "spin_on_them": 1.78}, {"what": "the reactants' complex", "enthalpy_over_the_free_reactants_at_298_K_kJ_mol": {"ωB97M-V": -60.4, "PW6B95-D3(BJ)": -55.2, "PBE0-D3(BJ)": -56.2, "r²SCAN-D4": -49.9, "range": "10.5 kJ/mol, 19% of their mean size", "signs": "agree"}, "entropy_at_298_K_J_mol_K": -136.3, "parting": ["Rh–Cl 2.25 Å, order 0.93", "H–I 1.61 Å, order 0.95"], "forming": ["Rh–I 2.65 Å, order 0.54", "H–Cl 3.02 Å, order 0.00"], "charge_on_the_first_reactants_atoms_e": -0.27, "spin_on_them": 1.98}]}], "rates": {"whole_spin": "singlet", "no_saddle": "The methods enter only by the reaction's free energy, so their agreement says nothing of the rate's error.", "°C": [100, 200, 300, 400], "log10_rate_constant_cm3_per_molecule_and_s": {"ωB97M-V": [-9.6, -9.6, -9.5, -9.5], "PW6B95-D3(BJ)": [-9.6, -9.6, -9.5, -9.5], "PBE0-D3(BJ)": [-9.6, -9.6, -9.5, -9.5], "r²SCAN-D4": [-9.6, -9.6, -9.6, -9.5], "range": [0.0, 0.0, 0.1, 0.0]}, "ωB97M-V_log10_chance_per_collision": [0.0, 0.0, 0.0, 0.0], "ωB97M-V_limited_at_300_°C_by": "the reactants' meeting, so this is only a ceiling, and the need to line up can make the real rate far lower"}, "doubts": ["Some of these results are doubtful; see the notes after them."], "notes_on_the_results": {"doubts": ["RhClI2 is lower as a triplet in r²SCAN-D4 (14 kJ/mol), but every method's values are for the singlet.", "The rate is the singlet path's, which the reactants in their lowest spins can reach only by a change of spin. That crossing wasn't calculated, and can make it far slower."]}, "run_times": ["search over shapes, conformers and spins, with the learned potential OrbMol-v2, 4 runs (2 to 4 atoms): 7 to 24 s each on 4 vCPUs (AMD EPYC, Intel Xeon).", "ωB97X-D3(BJ) relaxations and vibrations, and single points in four functionals, in PySCF, 2 runs (4 atoms): 2,807 to 6,474 s each on 16 vCPUs (AMD EPYC, Intel Xeon).", "ωB97X-D3(BJ) relaxations and vibrations, and single points in four functionals, in PySCF, 2 runs (2 atoms): 8 to 11 s each on 4 vCPUs (AMD EPYC).", "search for a reaction's path, with the learned potential OrbMol-v2, 3 runs (6 atoms): 84 to 174 s each on 16 vCPUs (AMD EPYC).", "ωB97X-D3(BJ) saddle search and vibrations, and single points in four functionals, in PySCF (6 atoms): 764 s on 8 vCPUs (AMD EPYC).", "CCSD(T) in a triple-zeta basis, and MP2 in that and a quadruple-zeta one, in PySCF (6 atoms): 1,004 s on 16 vCPUs (AMD EPYC).", "ωB97X-D3(BJ) single points along a path, in PySCF, 2 runs (6 atoms): 1,461 to 1,628 s each on 8 vCPUs (AMD EPYC).", "ωB97X-D3(BJ) relaxation of a complex, its vibrations, and single points in four functionals, in PySCF, 2 runs (6 atoms): 796 to 1,776 s each on 8 vCPUs (AMD EPYC).", "CCSD(T) in a triple-zeta basis, and MP2 in that and a quadruple-zeta one, in PySCF, 2 runs (4 atoms): 677 to 3,020 s each on 8 vCPUs (Intel Xeon).", "CCSD(T) in a triple-zeta basis, and MP2 in that and a quadruple-zeta one, in PySCF, 2 runs (2 atoms): 4 to 5 s each on 4 vCPUs (AMD EPYC)."]}